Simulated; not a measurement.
{"what": "One Ar atom of 50 eV hits α-cristobalite SiO₂(101) with 4.9 OCH₃ per nm², along the normal, as an ion from a plasma would", "aimed_at": "point 1 of an evenly scattered sequence", "series": "Other records change one of the energy, the projectile, the angle, the aim and the surface.", "method": "Born–Oppenheimer dynamics on r²SCAN forces from plane-wave PAW DFT in VASP, at a cutoff of 400 eV, with the PAW files O_GW_new, Si_GW, H_GW, C_GW_new and Ar_GW, the Γ point, Gaussian smearing of 0.08 eV and no dipole correction. Our script moved the atoms by velocity Verlet, with a varying time step. The slab was relaxed in r²SCAN, to forces of 0.04 eV/Å, and starts at rest, with no thermal or zero-point motion. The Ar arrives as a neutral atom with 50 eV far from the surface, and stands for an ion that has been neutralised on its way in. The atoms at the slab's back are on weak springs, with friction and a mass of at least 16 daltons, so that they take up the shock as a deep solid would. Atoms over 5.1 Å to the side of the first contact have a weaker friction, which takes up what would have spread sideways, unless the projectile has touched them or they're off their sites. Spin-polarised states are tried as atoms come loose. They're also tried every 70 steps while a bond is broken. If a trial's state is lower, and the atom or group that gains the moment is loose, that gets the difference back as motion, having been pulled back by too high a state. Otherwise the difference is lost. Whatever comes clear of the slab is taken out of the cell, and its energy is corrected for the rest of its way by calculating it and the slab apart. The run ends 60 fs after the last atom had 1 eV or was on its way out, or at a limit of time or steps. It goes on for up to 510 fs after the hardest collision while a halogen, or a projectile heavier than He, is driven in and most of the energy is potential, since it may then rebound. If a bond has changed, an atom other than H is over 2 Å from its place, or the slab has gained or lost an atom, it's then relaxed with its back held, which is a sudden quench. Any fall to another spin state that VASP made by itself, between trials, counts in the total's error.", "surface": "The slab was cut from the bulk crystal, with two sheets of tetrahedra. Its lowest layers are held at the bulk's places, and their cut bonds are capped with H. Its top was annealed with the learned potential PET-MAD-S 1.6, and r²SCAN+rVV10 then chose among several forms. The cell is Si₃₂C₈O₆₄H₃₂, over 163 Å², and 10.1 Å thick. Here only 40 atoms count as its back, and the rest are free.", "known_errors": "This is one trajectory, and no yield or mean. The first collision changes smoothly with the aim and the energy, but what leaves and what damage stays can change wholly with a shift of a few tenths of an Å, as a real surface's vibrations would bring. The surface is undamaged, where one under a plasma is soon disordered. The electrons stay in their ground state, so an ion's neutralisation energy and any heating of the electrons are left out. Along the part of its path that lies no more than 1 Å outside the slab, Lindhard and Scharff's formula puts the projectile's loss to them at 4.2 eV (8% of its energy), which is only a rough guide for so slow an atom, and ignores the slab's gap, which should lessen it. The usual cells' sizes and frictions were tested with the learned potential NEP89 and a ZBL repulsion, on 780 impacts of Ar at 25 to 75 eV on 13 surfaces, against cells of about 800 to 1,500 atoms, which for the amorphous ones were wider but no deeper. The projectile's fate was the same in 97%, and the energy that it kept differed by a mean 0.4% of the impact's. Where either cell lost an atom off its top, both lost as many in about 70%. The counts of broken bonds differed by 28% of their mean. This sort of impact hasn't been checked against measurements.", "depths": "Depths count down from the host's top, which is the highest atom of its own elements in the slab at rest, outside any loose molecule, and are negative above that. Bonds are judged by distance.", "first_atoms_near_the_line_of_flight_in_r²SCAN": [{"atom": "H", "depth_Å": -1.86, "off_the_line_by_Å": 2.0, "bonded_to": "1 C", "its_shortest_bond_Å": 1.1, "Bader_charge_e": 0.08}, {"atom": "H", "depth_Å": -0.63, "off_the_line_by_Å": 1.51, "bonded_to": "1 C", "its_shortest_bond_Å": 1.1, "Bader_charge_e": 0.11}, {"atom": "O", "depth_Å": 0.47, "off_the_line_by_Å": 1.97, "bonded_to": "1 Si and 1 C", "its_shortest_bond_Å": 1.42, "Bader_charge_e": -1.38}, {"atom": "O", "depth_Å": 2.1, "off_the_line_by_Å": 1.9, "bonded_to": "2 Si", "its_shortest_bond_Å": 1.62, "Bader_charge_e": -1.62}], "outcome_in_r²SCAN": "The Ar hasn't left by the end, when it's 4.2 Å beneath the host's top, with 0.1 eV of kinetic energy. Nothing leaves within 279 fs. The impact reaches the slab's back, so the slab wasn't relaxed.", "the_trajectory_in_r²SCAN": {"fs": 279, "steps": 218, "the_projectile's_greatest_depth_Å": 5.29, "its_closest_approaches_Å": {"C": 2.43, "H": 1.72, "O": 1.69, "Si": 1.47}, "falls_to_a_lower_electronic_state": ["0.03 eV at 183 fs"], "greatest_kinetic_energy_of_one_of_the_slab's_atoms_eV": {"Si": {"in_the_trajectory": 6.93, "from_a_head-on_collision_of_two_free_atoms": 48.48}, "O": {"in_the_trajectory": 5.91, "from_a_head-on_collision_of_two_free_atoms": 40.84}, "C": {"in_the_trajectory": 0.5, "from_a_head-on_collision_of_two_free_atoms": 35.55}, "H": {"in_the_trajectory": 0.6, "from_a_head-on_collision_of_two_free_atoms": 4.8, "note": "This leaves out the H atoms at the slab's back, which were given a mass of 16 daltons."}}, "where_the_energy_is_at_the_end_eV": {"the_motion_of_all_that_left": 0.0, "the_motion_of_all_that_stayed": 5.5, "potential_energy": 8.56, "taken_up_by_friction": 36.04, "lost_in_changes_of_electronic_state": 0.03, "lost_by_the_total's_error": -0.13}, "some_steps": {"columns": ["fs", "the projectile's depth, Å", "its kinetic energy, eV", "its nearest atom, Å", "the slab's kinetic energy, eV", "the potential energy, eV"], "rows": [[0.8, -4.08, 50.01, "H 2.99", 0.0, -0.01], [5.0, -3.43, 49.96, "H 2.54", 0.0, 0.03], [9.2, -2.78, 49.7, "H 2.22", 0.01, 0.28], [13.4, -2.13, 49.02, "H 2.10", 0.06, 0.9], [17.6, -1.49, 47.8, "H 1.83", 0.26, 1.9], [21.9, -0.85, 46.28, "H 1.72", 0.65, 3.01], [26.2, -0.2, 44.88, "H 1.83", 1.31, 3.73], [30.6, 0.44, 44.08, "O 2.05", 2.32, 3.5], [49.0, 3.0, 37.38, "O 2.15", 6.08, 6.42], [68.4, 5.21, 5.68, "Si 1.47", 16.16, 27.29], [117.7, 4.02, 1.74, "O 2.27", 7.31, 19.81], [253.4, 4.02, 0.66, "O 2.66", 5.31, 9.22]]}}, "the_hardest_collision": {"about": "The step with the greatest force on the projectile, before anything had left. Its potential energy counts from the slab at rest and the projectile far away, and is a single point in each method on r²SCAN's structures.", "fs": 68.4, "depth_Å": 5.21, "nearest_atom": "Si", "distance_Å": 1.47, "r²SCAN_force_eV_per_Å": 55.9, "the_projectile's_kinetic_energy_eV": 5.68, "potential_energy_eV": {"r²SCAN": 27.25, "r²SCAN+rVV10": 27.04, "PBEsol": 26.11, "RPBE": 28.02}, "the_methods'_spread": "1.91 eV, which is 4% of the impact's energy"}, "starting_structure": {"about": "36 atoms at and beneath the first contact, relaxed in r²SCAN. All places are in Cartesian Å, with x and y from the aim, and z from the host's top. The line of flight crosses x = y = 0 at z = 3.81.", "cell": [[12.857, 0.0, 0.0], [-2.052, 12.692, 0.0], [0.0, 0.0, 24.1]], "r²SCAN_gap_on_these_k-points_eV": 6.24, "atoms": ["H 1.36 1.47 1.86", "H 1.25 -1.78 1.55", "H -2.45 1.39 1.56", "H -3.25 -0.06 0.88", "H 2.71 2.09 0.88", "H 0.46 -3.22 0.86", "C 1.78 1.50 0.85", "C -2.47 0.70 0.71", "C 1.25 -2.47 0.70", "H -1.49 0.21 0.63", "H 2.22 -2.97 0.63", "H 2.01 0.48 0.52", "H -1.71 3.65 0.52", "O 0.81 2.10 0.00", "O 4.54 -1.07 0.00", "O -2.74 1.47 -0.46", "O 1.00 -1.69 -0.47", "O -2.99 -2.72 -1.46", "O 2.41 3.62 -1.46", "Si 1.10 2.66 -1.49", "O -0.21 3.50 -1.92", "O 3.52 0.33 -1.92", "Si 0.96 -2.27 -1.98", "Si -2.78 0.90 -1.98", "O -1.85 -0.42 -2.10", "O 1.88 -3.60 -2.10", "O -0.54 -2.67 -2.47", "O -4.27 0.50 -2.47", "Si -2.01 -1.98 -2.51", "O 1.30 1.49 -2.60", "O -2.20 2.05 -2.94", "O 1.53 -1.12 -2.95", "Si 2.31 0.29 -2.99", "Si -1.42 3.46 -2.99", "O -2.67 -2.13 -3.99", "O 2.85 0.52 -4.50"]}, "run_times": ["r²SCAN relaxation in VASP (136 atoms): 2,363 s on 32 vCPUs (Intel Xeon).", "single points of a free atom or molecule in VASP, in several spin states (r²SCAN) (1 atoms): 32 s on 16 vCPUs (AMD EPYC).", "a leg of a r²SCAN trajectory in VASP, 2 runs (137 atoms): 3,371 to 7,305 s each on 32 vCPUs (AMD EPYC, Intel Xeon).", "single points in VASP (r²SCAN, r²SCAN+rVV10, PBEsol, RPBE), 2 runs (136 to 137 atoms): 294 to 751 s each on 32 vCPUs (AMD EPYC).", "single points of a free atom or molecule in VASP, in several spin states (r²SCAN, r²SCAN+rVV10, PBEsol, RPBE) (1 atoms): 54 s on 16 vCPUs (AMD EPYC).", "r²SCAN single point in VASP, with Bader's charges by critic2 (136 atoms): 143 s on 32 vCPUs (AMD EPYC)."]}